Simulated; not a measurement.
{"reaction": "MoOF4 + SiH4 → MoH(SiH3O)F4", "what": "Addition in the gas: the Si–H bond of SiH4 adds across Mo=O, with H going to Mo.", "about": "One reaction of two uncharged molecules in the gas. The first is a precursor for atomic layer or chemical vapour deposition, a fragment of one or the product of its earlier exchanges, and the other a co-reactant, etchant, by-product or radical that it may meet. Such reactions run where doses overlap, and are only analogues of those on a surface. The reaction was listed by rule, so the same pair may react faster in another way, and its molecules may never have been made. Each is taken as a monomer, though some, such as BH3 and many of Al's, dimerise. Formulas show which atoms are joined, and no multiple bonds.", "method": {"program": "PySCF 2.15.1, in Gaussian basis sets with density fitting. Elements beyond Kr have scalar-relativistic core potentials, and lighter ones no relativity.", "search": "The learned potential OrbMol-v2 searched each molecule's shapes, conformers and spins. It sought the path from random guesses with the bonds half made, and by drawing the free molecules together, and followed each saddle down on both sides. Isomers of one complex are taken to interconvert freely.", "structures": "The lowest few forms of each molecule and the lowest path's saddles were relaxed in ωB97X-D3(BJ), in def2-TZVP with def2-SVP on C and H. So were that path's intermediates, and the reactants' complex and the deepest one where the potential binds them by over 34 kJ/mol, in one whole spin. That functional also gave the harmonic vibrations (by finite differences), the dipoles, the Mayer bond orders and the Hirshfeld charges, whose free atoms are spherical, spin-restricted Hartree–Fock ones.", "energies": "Single points on those structures in def2-TZVPD, with no counterpoise correction. ωB97M-V is the main method, and each molecule has the spin that is lowest in it. Open shells are unrestricted, and so is a singlet saddle, pair's complex or molecule with a partly filled d shell, where ωB97X-D3(BJ) finds that lower. Those states were tested for stability only in that functional, from which the others start. The d⁰ molecules of Cr, Ru and Os were tested too, unless a doubt says otherwise, but are taken as open shells only where all four functionals prefer that by 8 kJ/mol or more, since exact exchange favours it. Other singlet molecules are restricted and untested. r²SCAN has no exact exchange, and usually puts barriers too low. Spin–orbit coupling is left out, but for the levels of free O, OH and halogen atoms, which are from separate first-order PBE0 runs in our DFT code.", "CCSD(T)": "On restricted Hartree–Fock orbitals with a frozen core, in def2-TZVPP, plus MP2's change on going to def2-QZVPP. It isn't extrapolated to a complete basis. Transition metals' outer s and p shells, and the d shells of Ga to Br and In to I, are correlated in these valence bases with no counterpoise correction, which overbinds their saddles and complexes (by up to 26 kJ/mol, or 39%, in a few tests in MP2).", "thermal_terms": "Ideal gases at 1 bar, of rigid rotors with unscaled harmonic vibrations, each in one conformer. The entropy of modes under about 100 cm⁻¹ is damped by Grimme's formula. All the methods share these terms.", "rates": "Transition-state theory from the free reactants over each saddle, with Eckart's tunnelling. That is in series with their meeting, as hard spheres 5 Å across, and with the products' parting, by detailed balance with such a meeting (or for a single product, with its falling apart at kT/h). They're forward rates, in the limit of high pressure, with any complex in a steady state. An error of 10 kJ/mol changes one eightfold at 300 °C. The shared entropies' error can be tenfold too, and isn't in the spread."}, "known_errors": ["Against measurements on small molecules, ωB97M-V missed three of our five marks. Its reaction enthalpies are off by 7 kJ/mol on average (8%) in 27 cases with no transition metal, which passed, and by 20 (24%) in 14 with one, which missed. Its 16 rates of abstraction are off threefold on average, which passed. Its 12 other rates are off twentyfold, and their changes between like cases by 106%, which missed. The worst are its only two of transition metals: Ti(NMe2)4 with NH3 is ten million times too slow, for no known reason, and Fe(CO)4 with H2, which changes spin, 20,000 times too fast. Its 20 activation energies are off by 7 kJ/mol (42%), which missed. In that order CCSD(T), which lacks that Ti case, is off by 6%, 16%, elevenfold, eightfold and 21%. Four more cases have no calculated rate. Nearly all the rates are of silanes and germanes, and none is of Mo, W, Ru, Rh or Ir, nor of an exchange between centres, a silylation, an addition to an oxo or a transfer of O.", "In 47 random cases with a rate, most of them small, a separate search from other random starts gave one over ten times higher in 1 (2%), by 300,000 times, and over ten times lower in 2.", "DFT refines only the potential's lowest saddle for a stage, unless that fails. "], "molecules": {"MoOF4": {"spin": "singlet", "charges_e": ["Mo +1.13"], "dipole_D": 0.24, "symmetry_number": 4}, "SiH4": {"spin": "singlet", "reacting_bonds": ["Si–H 1.48 Å, order 0.96"], "charges_e": ["Si +0.29"], "dipole_D": 0.0, "symmetry_number": 12}, "MoH(SiH3O)F4": {"spin": "singlet", "reacting_bonds": ["Mo–H 1.65 Å, order 0.93", "Si–O 1.72 Å, order 0.84"], "charges_e": ["Mo +1.02", "Si +0.39"], "dipole_D": 1.31, "symmetry_number": 1}}, "the_parted_bond_in_the_product": "Si–H 4.20 Å, order 0.00", "reaction_enthalpy_at_298_K_kJ_mol": {"ωB97M-V": 40.3, "PW6B95-D3(BJ)": 38.8, "PBE0-D3(BJ)": 44.3, "r²SCAN-D4": 44.5, "CCSD(T)": 53.5, "range": "14.7 kJ/mol, 33% of their mean size", "signs": "agree"}, "of_which_zero_point_kJ_mol": 11.3, "reaction_entropy_at_298_K_J_mol_K": -134.0, "ωB97M-V_reaction_free_energy_at_1_bar_kJ_mol": {"100 °C": 90.8, "200 °C": 104.8, "300 °C": 118.8, "400 °C": 132.6}, "paths": [{"whole_spin": "singlet", "tries": 192, "path": "The lowest found. A lower one may exist.", "stages": [{"saddle_between": "the reactants' complex and the product, by descents in DFT", "imaginary_mode_cm-1": "417i", "enthalpy_over_the_free_reactants_at_298_K_kJ_mol": {"ωB97M-V": 138.4, "PW6B95-D3(BJ)": 129.9, "PBE0-D3(BJ)": 129.1, "r²SCAN-D4": 121.8, "CCSD(T)": 141.5, "range": "19.7 kJ/mol, 15% of their mean size", "signs": "agree"}, "of_which_zero_point_kJ_mol": 7.2, "entropy_at_298_K_J_mol_K": -133.3, "parting": ["Si–H 1.76 Å, order 0.37"], "forming": ["Mo–H 1.81 Å, order 0.58", "Si–O 1.91 Å, order 0.55"], "other_bonds_between_the_two": ["Mo–Si 2.87 Å, order 0.27"], "charge_on_the_first_reactants_atoms_e": -0.07, "structure_Å": "Mo 0.00 0.00 0.00; F 0.62 -0.27 1.70; F -0.05 -1.78 -0.41; F -1.69 0.07 0.77; F -0.84 0.50 -1.56; O 1.49 0.73 -0.49; Si 1.23 2.59 -0.12; H 1.98 2.89 -1.36; H 0.22 3.69 -0.06; H -0.19 1.73 0.47; H 2.03 2.60 1.12"}]}], "rates": {"°C": [100, 200, 300, 400], "log10_rate_constant_cm3_per_molecule_and_s": {"ωB97M-V": [-32.7, -28.5, -25.7, -23.7], "PW6B95-D3(BJ)": [-31.6, -27.6, -24.9, -23.1], "PBE0-D3(BJ)": [-31.4, -27.5, -24.9, -23.0], "r²SCAN-D4": [-30.4, -26.7, -24.2, -22.5], "CCSD(T)": [-33.2, -28.9, -26.0, -24.0], "range": [2.8, 2.2, 1.8, 1.5]}, "ωB97M-V_log10_chance_per_collision": [-23.4, -19.2, -16.4, -14.5], "ωB97M-V_limited_at_300_°C_by": "a saddle", "ωB97M-V_tunnelling_factor_at_the_highest_saddle": [1.1, 1.1, 1.0, 1.0]}, "doubts": ["A single product has to lose its energy in collisions, so at a reactor's low pressure the rate can be far lower, or the product may fall apart in another way."], "run_times": ["search over shapes, conformers and spins, with the learned potential OrbMol-v2, 3 runs (5 to 11 atoms): 13 to 45 s each on 4 vCPUs (AMD EPYC, Intel Xeon).", "ωB97X-D3(BJ) relaxations and vibrations, and single points in four functionals, in PySCF, 2 runs (6 to 11 atoms): 175 to 1,124 s each on 8 vCPUs (AMD EPYC, Intel Xeon).", "ωB97X-D3(BJ) relaxations and vibrations, and single points in four functionals, in PySCF (5 atoms): 24 s on 4 vCPUs (AMD EPYC).", "search for a reaction's path, with the learned potential OrbMol-v2, 2 runs (11 atoms): 203 to 523 s each on 16 vCPUs (AMD EPYC).", "ωB97X-D3(BJ) saddle search and vibrations, and single points in four functionals, in PySCF (11 atoms): 1,487 s on 8 vCPUs (AMD EPYC).", "CCSD(T) in a triple-zeta basis, and MP2 in that and a quadruple-zeta one, in PySCF, 2 runs (11 atoms): 1,596 to 1,611 s each on 16 vCPUs (AMD EPYC, Intel Xeon).", "CCSD(T) in a triple-zeta basis, and MP2 in that and a quadruple-zeta one, in PySCF (6 atoms): 485 s on 8 vCPUs (AMD EPYC).", "CCSD(T) in a triple-zeta basis, and MP2 in that and a quadruple-zeta one, in PySCF (5 atoms): 38 s on 4 vCPUs (AMD EPYC)."]}